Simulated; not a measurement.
{"material": "amorphous Si₅₄La₄₆ oxynitride with 40% N", "family": "silicate, aluminate and oxynitride glasses", "design": {"Al": 0, "Mg": 0, "Sr": 0, "La": 46, "Y": 0, "Sc": 0, "Ta": 0, "Ti": 0, "nitrogen": 40}, "nominal_atomic_percent": {"Si": 21.82, "La": 18.59, "O": 35.76, "N": 23.84}, "method": "One small cell of this glass, which a learned potential quenched from the melt. r²SCAN in the DFT code relaxed the atoms without spin, in a cell whose volume the potential had set, and HSE06 was run on the result. A gap lies between a cell's highest filled and lowest empty levels at Γ, so tail and defect states count. The formation energy is from the elements' crystals and O₂ and N₂ molecules, with no correction. The quench is many orders of magnitude faster than any real melt's, and the glass has no hydrogen or pores, so a deposited film may be denser or lighter. This composition may crystallise, unmix or lose nitrogen when it is really melted.", "check_against_measurements": "None of these values has been checked against measurements.", "atoms_in_the_cell": {"La": 15, "N": 19, "O": 28, "Si": 17}, "shows_crystalline_order": false, "formation_energy_ev_per_atom": -2.521, "r2scan_gap_ev": 3.269, "hse06_gap_ev": 4.128, "relaxation": {"converged": true, "steps": 7, "energy_change_ev": -0.16, "largest_force_left_ev_per_angstrom": 0.05}, "structure_from_the_learned_potential": {"cubic_cell_side_angstrom": 10.432, "positions_angstrom": {"La": [[1.572, 7.192, 8.28], [3.881, 4.849, 0.958], [0.199, 3.937, 6.641], [4.099, 4.372, 5.063], [6.878, 2.809, 9.131], [1.491, 0.224, 6.076], [2.09, 7.532, 4.196], [7.789, 1.664, 5.234], [1.747, 9.425, 0.995], [5.864, 6.737, 8.396], [0.584, 2.588, 0.08], [4.682, 0.458, 2.594], [6.318, 7.549, 3.36], [8.922, 7.976, 6.672], [8.48, 9.149, 10.366]], "N": [[4.51, 0.981, 9.006], [3.582, 2.59, 6.829], [7.599, 5.453, 9.702], [0.348, 5.886, 2.424], [5.236, 2.662, 0.667], [9.959, 6.09, 7.905], [6.897, 1.886, 2.857], [1.456, 3.212, 2.649], [3.04, 0.897, 0.998], [8.183, 6.961, 1.721], [2.074, 9.732, 8.677], [4.305, 8.511, 9.55], [2.852, 3.159, 9.692], [8.551, 6.631, 4.386], [4.253, 10.098, 6.924], [6.345, 1.822, 6.966], [10.394, 8.343, 3.091], [5.603, 6.654, 0.773], [0.101, 0.311, 10.418]], "O": [[1.329, 5.046, 4.846], [0.693, 0.458, 3.206], [9.366, 10.084, 5.052], [7.449, 8.336, 8.512], [0.091, 2.21, 4.913], [7.237, 6.178, 6.619], [7.935, 1.305, 0.333], [10.182, 5.015, 10.423], [3.224, 9.868, 4.458], [8.592, 10.263, 2.487], [4.726, 3.313, 3.155], [8.344, 4.003, 5.459], [6.072, 9.291, 1.278], [1.233, 8.249, 6.153], [4.873, 4.461, 8.492], [9.5, 2.25, 2.314], [2.431, 4.929, 7.526], [2.956, 5.485, 3.082], [9.186, 3.561, 8.64], [6.817, 4.488, 1.734], [0.112, 7.667, 0.116], [9.948, 9.455, 8.143], [6.144, 5.359, 4.446], [5.845, 9.667, 4.588], [2.11, 6.164, 0.232], [3.837, 8.38, 1.973], [4.336, 7.658, 5.402], [0.591, 1.467, 7.912]], "Si": [[7.173, 5.889, 0.86], [1.422, 4.781, 3.228], [9.155, 5.173, 9.078], [5.991, 3.118, 2.13], [4.469, 9.298, 5.426], [7.617, 5.44, 5.204], [4.749, 1.371, 7.294], [0.554, 0.076, 8.82], [4.923, 8.246, 0.69], [3.402, 3.742, 8.157], [8.174, 1.34, 1.913], [9.41, 6.908, 2.933], [0.564, 6.231, 0.738], [9.832, 9.836, 3.512], [3.871, 1.883, 10.341], [0.395, 2.119, 3.317], [3.774, 9.863, 8.652]]}}, "structure_relaxed_by_dft": {"cubic_cell_side_angstrom": 10.432, "positions_angstrom": {"La": [[1.586, 7.211, 8.271], [3.895, 4.851, 0.928], [0.236, 3.934, 6.683], [4.088, 4.336, 5.092], [6.846, 2.834, 9.107], [1.529, 0.215, 6.12], [2.09, 7.558, 4.148], [7.792, 1.706, 5.211], [1.75, 9.407, 0.986], [5.864, 6.764, 8.398], [0.561, 2.593, 0.07], [4.7, 0.444, 2.587], [6.271, 7.478, 3.368], [8.928, 8.005, 6.646], [8.473, 9.127, 10.37]], "N": [[4.532, 0.986, 8.992], [3.528, 2.56, 6.833], [7.579, 5.425, 9.686], [0.38, 5.91, 2.432], [5.231, 2.669, 0.665], [9.98, 6.057, 7.9], [6.91, 1.9, 2.852], [1.493, 3.209, 2.683], [3.084, 0.844, 0.977], [8.186, 6.963, 1.714], [2.065, 9.749, 8.637], [4.243, 8.495, 9.568], [2.852, 3.144, 9.695], [8.549, 6.62, 4.389], [4.246, 10.077, 6.929], [6.3, 1.857, 6.891], [10.366, 8.357, 3.08], [5.618, 6.681, 0.728], [0.105, 0.302, 0.011]], "O": [[1.355, 5.06, 4.854], [0.685, 0.462, 3.219], [9.316, 10.094, 5.037], [7.445, 8.358, 8.508], [0.123, 2.222, 4.947], [7.254, 6.223, 6.626], [7.982, 1.387, 0.325], [10.111, 5.0, 0.034], [3.229, 9.864, 4.477], [8.598, 10.302, 2.472], [4.74, 3.285, 3.178], [8.377, 4.019, 5.504], [6.09, 9.324, 1.21], [1.199, 8.258, 6.107], [4.875, 4.421, 8.457], [9.516, 2.287, 2.356], [2.445, 4.933, 7.533], [2.978, 5.474, 3.057], [9.187, 3.555, 8.641], [6.766, 4.535, 1.758], [0.141, 7.642, 0.093], [9.939, 9.507, 8.112], [6.148, 5.325, 4.518], [5.836, 9.577, 4.596], [2.077, 6.052, 0.191], [3.887, 8.368, 1.998], [4.275, 7.624, 5.437], [0.589, 1.514, 7.972]], "Si": [[7.17, 5.9, 0.838], [1.448, 4.786, 3.238], [9.149, 5.163, 9.081], [5.993, 3.123, 2.129], [4.462, 9.255, 5.44], [7.635, 5.44, 5.242], [4.732, 1.361, 7.269], [0.541, 0.096, 8.838], [4.935, 8.266, 0.68], [3.39, 3.725, 8.158], [8.201, 1.381, 1.907], [9.409, 6.907, 2.938], [0.553, 6.2, 0.725], [9.811, 9.849, 3.509], [3.876, 1.874, 10.336], [0.417, 2.128, 3.349], [3.777, 9.868, 8.669]]}}, "run_times": ["a learned potential's quench at 7 K/ps in LAMMPS, 4 melts to a run, 4 runs (401 atoms): 3,680 to 4,101 s each on 4 vCPUs (AMD EPYC).", "a learned potential's quench of 6 small cells in LAMMPS (79 atoms): 291 s on 4 vCPUs (AMD EPYC).", "r²SCAN relaxation, 6 runs (77 to 79 atoms): 33 to 57 s each on 16 vCPUs (AMD EPYC, Intel Xeon).", "r²SCAN single point, 6 runs (77 to 79 atoms): 7 to 13 s each on 16 vCPUs (AMD EPYC).", "HSE06 single point, 6 runs (77 to 79 atoms): 20 to 41 s each on 16 vCPUs (AMD EPYC)."]}